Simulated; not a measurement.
{"material": "Pnna GeAsSe(001) on P4/mbm KAlF₄(001)", "family": "junctions of semiconductors and insulators", "design": {"substrate": "KAlF4", "film": "GeAsSe", "fit": 1}, "method": "One abrupt interface between two stoichiometric slabs in vacuum, at 0 K, with the film strained to the substrate. Indices are on the axes of each space group's standard setting. Each crystal was relaxed beforehand in r²SCAN+rVV10 in VASP. The learned potential PET-MAD ranked its faces and endings, and with D3 chose the arrangement, and but for magnetic metals and some other magnets set the film's thinning and inner displacements and each slab's far face, which DFT holds as they are. r²SCAN+rVV10 in our DFT code (PAW, 480 eV, dipole correction) relaxed up to 6 Å on each side of the interface, and the same atoms of each slab alone, for up to three pairs of endings. The values are those of the pair with the highest work of separation less the cost of its two cuts, which is the potential's less what the bare slabs gain in DFT. Band edges are those of the unstrained bulk crystals in HSE06, plus any spin–orbit shift from r²SCAN in VASP, lined up by the atoms' potentials in each slab's middle, and followed to the interface along any field there.", "check_against_measurements": {"summary": "The valence offsets were compared with published measurements on 103 pairs, whatever face was measured, and the conduction offsets on 40, many of them derived from measured gaps. They were 0.91 and 0.93 eV off (root mean square). Half of the valence offsets were within 0.38 eV, but 19 missed by over 1 eV, and the worst by 3.9 eV. Sorted afterwards, those with a face that is said to be made neutral by a partly filled plane, or with a warning of a field, did no better than predicting no change, and those with a gap of over 6 eV were about 1.2 eV off. The work and the dipole are unchecked. About a fifth of the library was added after this comparison: most of its magnets, ordered alloys and semimetals, every crystal of over 24 atoms, and those with Pr, Nd or a noble gas.", "properties": {"valence offset": {"bar": "missed, with a mean error in a change of 0.92 eV, against a bar of 0.35 and 1.76 for predicting no change", "least_change_taken_as_resolved": "0.95 eV"}, "conduction offset": {"bar": "missed, with a mean error in a change of 0.70 eV, against a bar of 0.35 and 1.42 for predicting no change", "least_change_taken_as_resolved": "0.95 eV"}}}, "warnings": ["Nothing tests how far the two crystals would react in time, or whether this interface could be grown. Other faces, endings or oxygen contents can give very different values."], "caution": "Some of these results are doubtful; see the notes after them.", "substrate": {"formula": "KAlF4", "space_group": "P4/mbm", "lattice_lengths_A": [4.982, 4.982, 6.124], "face": "(001)", "cells_in_the_ending": 1, "outer_planes_before_relaxing": "K, F₂ at 1.3 Å (the cut goes through a plane of K₂, and leaves it partly filled, with K)", "on_the_relaxed_bare_face": "each element's outermost atom lies at a depth of 0.0 Å for K, 0.6 Å for F and 2.4 Å for Al", "hse06_gap_eV": 9.7, "r2scan_rvv10_gap_without_spin_orbit_coupling_eV": 8.24, "spin_orbit_coupling_included": false, "bare_ionisation_energy_eV": 7.91, "bare_electron_affinity_eV": -1.79}, "film": {"formula": "GeAsSe", "space_group": "Pnna", "lattice_lengths_A": [5.091, 10.189, 11.843], "face": "(001)", "cells_in_the_ending": 1, "outer_planes_before_relaxing": "As₂Se₂, Ge₃ at 1.6 Å, Ge at 1.8 Å", "on_the_relaxed_bare_face": "each element's outermost atom lies at a depth of 0.0 Å for Se, 0.3 Å for As and 1.5 Å for Ge", "note": "The lattice lengths are the unstrained crystal's, and the bare levels the strained film's.", "hse06_gap_eV": 2.28, "r2scan_rvv10_gap_without_spin_orbit_coupling_eV": 1.83, "spin_orbit_coupling_included": true, "bare_ionisation_energy_eV": 5.96, "bare_electron_affinity_eV": 3.69}, "fit": "1 cell of GeAsSe(001) on 2 of KAlF₄(001), with [100] along [100], in 49.6 Å² and 120 atoms; the film is strained by −2.1% and −2.2% in the plane and +2.3% along its normal", "values": {"valence_offset_eV": 2.2, "conduction_offset_eV": -5.22, "work_of_separation_J_per_m2": 0.16, "shortest_distance_across_A": 3.45, "interface_dipole_eV": 0.25, "alignment": "straddling (type I), with the lower conduction edge in GeAsSe and the higher valence edge in GeAsSe"}, "standard_errors": {}, "definitions": {"valence_offset_eV": "The film's valence edge less the substrate's.", "conduction_offset_eV": "The film's conduction edge less the substrate's.", "work_of_separation_J_per_m2": "The energy to part the interface into two relaxed slabs, with the film still strained.", "shortest_distance_across_A": "The shortest distance between an atom of the substrate and one of the film.", "interface_dipole_eV": "How far joining raises the film's levels against the substrate's, from where a common vacuum level puts them."}, "search": ["the learned potential PET-MAD, with D3's dispersion, relaxed 32 placings, and has a work of separation of 0.18 J/m² for this one", "KAlF₄ ends, before relaxing and in one cell of its face, in K, F₂ at 1.3 Å (the cut goes through a plane of K₂, and leaves it partly filled, with K)", "GeAsSe ends, before relaxing and in one cell of its face, in As₂Se₂, Ge₃ at 1.6 Å, Ge at 1.8 Å"], "other_endings": [], "bonding": "shortest distance across 3.45 Å (As–K, the film's atom first); contacts within 1.17 times their covalent radii and 0.7 Å of both atoms' shortest: As–K 4.0 per nm² at 3.45–3.54 Å, Se–K 4.0 per nm² at 3.55–3.67 Å", "structure": {"cell_A": [[4.982, 0.0, 0.0], [0.0, 9.963, 0.0], [0.0, 0.0, 56.0]], "symbols": "K F F Al Al F F F F F F K K F F Al Al F F F F F F K K F F Al Al F F F F F F K K F F Al Al F F F F F F K K F F Al Al F F F F F F K K F F Al Al F F F F F F K Se Se As As Ge Ge Ge Ge As As Se Se Se Se As As Ge Ge Ge Ge As As Se Se Se Se As As Ge Ge Ge Ge As As Se Se Se Se As As Ge Ge Ge Ge As As Se Se", "substrate_atoms": 72, "positions_from_the_learned_potential_A": [[4.97, 2.48, 7.18], [4.96, 9.96, 7.83], [2.48, 2.5, 7.83], [4.97, 9.96, 9.6], [2.48, 2.49, 9.6], [4.02, 1.54, 9.6], [0.94, 3.44, 9.61], [3.44, 4.02, 9.62], [1.52, 0.96, 9.6], [4.98, 0.01, 11.38], [2.48, 2.48, 11.38], [0.0, 2.49, 12.69], [2.49, 0.0, 12.69], [0.0, 0.0, 13.98], [2.49, 2.49, 13.98], [0.0, 0.0, 15.75], [2.49, 2.49, 15.75], [4.04, 1.55, 15.75], [0.94, 3.44, 15.75], [3.44, 4.04, 15.75], [1.55, 0.94, 15.75], [0.0, 0.0, 17.52], [2.49, 2.49, 17.52], [0.0, 2.49, 18.81], [2.49, 0.0, 18.81], [0.11, 9.87, 20.1], [2.4, 2.58, 20.1], [0.03, 0.03, 21.87], [2.53, 2.51, 21.87], [4.06, 1.56, 21.66], [1.01, 3.49, 22.03], [3.48, 4.06, 21.85], [1.58, 0.97, 21.86], [4.93, 0.15, 23.63], [2.65, 2.43, 23.63], [2.46, 9.91, 24.35], [4.97, 7.47, 7.18], [4.96, 4.97, 7.83], [2.48, 7.48, 7.83], [4.97, 4.98, 9.6], [2.48, 7.47, 9.6], [4.02, 6.52, 9.6], [0.94, 8.42, 9.61], [3.44, 9.0, 9.62], [1.52, 5.95, 9.6], [4.98, 4.99, 11.38], [2.48, 7.47, 11.38], [0.0, 7.47, 12.69], [2.49, 4.98, 12.69], [0.0, 4.98, 13.98], [2.49, 7.47, 13.98], [0.0, 4.98, 15.75], [2.49, 7.47, 15.75], [4.04, 6.53, 15.75], [0.94, 8.42, 15.75], [3.44, 9.02, 15.75], [1.55, 5.93, 15.75], [0.0, 4.98, 17.52], [2.49, 7.47, 17.52], [0.0, 7.47, 18.81], [2.49, 4.98, 18.81], [0.1, 4.87, 20.09], [2.39, 7.58, 20.09], [0.03, 5.01, 21.86], [2.53, 7.5, 21.86], [4.06, 6.54, 21.62], [1.0, 8.47, 22.02], [3.47, 9.05, 21.84], [1.58, 5.96, 21.82], [4.93, 5.17, 23.61], [2.67, 7.42, 23.61], [2.45, 4.94, 24.24], [3.37, 1.28, 48.82], [1.55, 8.15, 48.82], [4.08, 5.58, 48.57], [0.85, 3.85, 48.57], [2.46, 9.7, 47.31], [0.19, 7.19, 47.13], [4.73, 2.23, 47.13], [2.46, 4.71, 46.93], [4.08, 8.82, 45.7], [0.85, 0.61, 45.69], [3.35, 3.15, 45.43], [1.57, 6.28, 45.43], [4.06, 6.26, 42.71], [0.87, 3.2, 42.72], [3.34, 0.63, 42.51], [1.61, 8.82, 42.51], [4.96, 4.73, 41.18], [2.26, 2.25, 41.05], [2.68, 7.22, 41.04], [4.96, 9.7, 40.9], [3.34, 3.84, 39.57], [1.61, 5.61, 39.56], [4.07, 8.17, 39.37], [0.89, 1.27, 39.38], [3.38, 1.27, 36.64], [1.58, 8.17, 36.65], [4.1, 5.61, 36.45], [0.85, 3.84, 36.46], [2.47, 9.71, 35.12], [0.19, 7.22, 34.98], [4.76, 2.24, 34.97], [2.47, 4.72, 34.84], [4.1, 8.82, 33.51], [0.85, 0.63, 33.51], [3.37, 3.2, 33.31], [1.57, 6.25, 33.31], [4.07, 6.32, 30.6], [0.89, 3.18, 30.61], [3.36, 0.62, 30.31], [1.6, 8.86, 30.31], [4.97, 4.74, 29.12], [2.25, 2.26, 28.9], [2.71, 7.24, 28.88], [4.96, 9.72, 28.68], [3.36, 3.88, 27.5], [1.6, 5.6, 27.5], [4.07, 8.16, 27.17], [0.87, 1.35, 27.2]], "relaxed_positions_A": [[4.97, 2.48, 7.18], [4.96, 9.96, 7.83], [2.48, 2.5, 7.83], [4.97, 9.96, 9.6], [2.48, 2.49, 9.6], [4.02, 1.54, 9.6], [0.94, 3.44, 9.61], [3.44, 4.02, 9.62], [1.52, 0.96, 9.6], [4.98, 0.01, 11.38], [2.48, 2.48, 11.38], [0.0, 2.49, 12.69], [2.49, 0.0, 12.69], [0.0, 0.0, 13.98], [2.49, 2.49, 13.98], [0.0, 0.0, 15.75], [2.49, 2.49, 15.75], [4.04, 1.55, 15.75], [0.94, 3.44, 15.75], [3.44, 4.04, 15.75], [1.55, 0.94, 15.75], [0.0, 0.0, 17.52], [2.49, 2.49, 17.52], [0.0, 2.49, 18.81], [2.49, 0.0, 18.81], [0.1, 9.86, 20.13], [2.4, 2.57, 20.12], [0.03, 0.02, 21.9], [2.53, 2.5, 21.89], [4.07, 1.56, 21.7], [1.02, 3.49, 22.05], [3.48, 4.05, 21.87], [1.58, 0.97, 21.89], [4.94, 0.15, 23.66], [2.65, 2.43, 23.65], [2.46, 9.9, 24.31], [4.97, 7.47, 7.18], [4.96, 4.97, 7.83], [2.48, 7.48, 7.83], [4.97, 4.98, 9.6], [2.48, 7.47, 9.6], [4.02, 6.52, 9.6], [0.94, 8.42, 9.61], [3.44, 9.0, 9.62], [1.52, 5.95, 9.6], [4.98, 4.99, 11.38], [2.48, 7.47, 11.38], [0.0, 7.47, 12.69], [2.49, 4.98, 12.69], [0.0, 4.98, 13.98], [2.49, 7.47, 13.98], [0.0, 4.98, 15.75], [2.49, 7.47, 15.75], [4.04, 6.53, 15.75], [0.94, 8.42, 15.75], [3.44, 9.02, 15.75], [1.55, 5.93, 15.75], [0.0, 4.98, 17.52], [2.49, 7.47, 17.52], [0.0, 7.47, 18.81], [2.49, 4.98, 18.81], [0.1, 4.88, 20.11], [2.4, 7.58, 20.12], [0.03, 5.01, 21.87], [2.53, 7.5, 21.88], [4.05, 6.54, 21.67], [1.01, 8.47, 22.06], [3.47, 9.04, 21.89], [1.58, 5.96, 21.86], [4.94, 5.14, 23.63], [2.66, 7.41, 23.64], [2.45, 4.93, 24.21], [3.37, 1.3, 48.79], [1.55, 8.17, 48.79], [4.07, 5.6, 48.53], [0.85, 3.88, 48.53], [2.46, 9.72, 47.28], [0.19, 7.22, 47.09], [4.73, 2.25, 47.09], [2.46, 4.74, 46.9], [4.08, 8.85, 45.66], [0.84, 0.63, 45.66], [3.35, 3.18, 45.4], [1.57, 6.3, 45.4], [4.06, 6.28, 42.67], [0.87, 3.23, 42.68], [3.34, 0.66, 42.48], [1.61, 8.85, 42.48], [4.96, 4.75, 41.14], [2.26, 2.27, 41.02], [2.68, 7.24, 41.0], [4.96, 9.73, 40.87], [3.34, 3.86, 39.53], [1.61, 5.64, 39.53], [4.07, 8.19, 39.33], [0.89, 1.3, 39.34], [3.38, 1.3, 36.61], [1.58, 8.2, 36.62], [4.1, 5.63, 36.42], [0.85, 3.86, 36.42], [2.47, 9.73, 35.08], [0.19, 7.24, 34.95], [4.76, 2.26, 34.94], [2.47, 4.75, 34.81], [4.1, 8.85, 33.47], [0.85, 0.66, 33.47], [3.36, 3.22, 33.27], [1.57, 6.28, 33.28], [4.05, 6.34, 30.57], [0.89, 3.17, 30.58], [3.35, 0.62, 30.27], [1.58, 8.88, 30.27], [4.96, 4.75, 29.11], [2.25, 2.26, 28.86], [2.68, 7.25, 28.85], [4.95, 9.73, 28.62], [3.36, 3.9, 27.46], [1.58, 5.6, 27.47], [4.05, 8.16, 27.13], [0.87, 1.37, 27.15]], "largest_force_eV_per_A": 0.037}, "notes_on_the_results": {"warnings": ["KAlF₄'s bare levels, and so the dipole, are those of its partly filled plane, and may be far from a real surface's. So may the line-up, where the crystals hardly bond."]}, "run_times": ["structure search with the learned potential PET-MAD and D3 (120 atoms): 333 s on 16 vCPUs (AMD EPYC).", "r²SCAN+rVV10 potentials and edges of a bulk crystal in our DFT code, 2 runs (12 to 24 atoms): 11 to 32 s each on 16 vCPUs (AMD EPYC, Intel Xeon).", "HSE06 band edges of a bulk crystal in our DFT code (12 atoms): 6 s on 16 vCPUs (AMD EPYC).", "HSE06 band edges of a bulk crystal in our DFT code (24 atoms): 33 s on 60 vCPUs (Intel Xeon).", "r²SCAN+rVV10 relaxation of a slab in our DFT code, 3 runs (48 to 120 atoms): 92 to 348 s each on 16 vCPUs (Intel Xeon).", "r²SCAN+rVV10 single point of a slab in our DFT code, 3 runs (48 to 120 atoms): 34 to 150 s each on 16 vCPUs (Intel Xeon)."]}